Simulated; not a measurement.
{"formula": "Ce2CmN3", "space_group": "Immm", "property": "plasma frequency and Fermi velocity", "method": {"name": "r²SCAN", "program": "The DFT code and BoltzTraP2 26.3.1", "known_error": "In our tests on 28 metals, its plasma frequencies missed the measured ones by 13% in the median and were mostly too high, most of all in the magnets Fe and FeSn, at 1.7 and 2.6 times the measured."}, "notes": ["BoltzTraP2 interpolated the bands from 5772 irreducible k-points. The sums over the Fermi surface are at 300 K, without spin–orbit coupling, averaged over magnetic domains. The plasma frequency is Drude's, unscreened. All electrons are taken to have one mean free path λ, which isn't calculated. Correlations that make electrons heavier are left out.", "In reality an actinide's 5f bands are much changed by spin–orbit coupling and by correlation, which are left out, so these figures are only a rough guide wherever those bands reach the Fermi level.", "These are the figures of the magnetic order that is given, and can change much with that order.", "Where Ce's 4f states lie at the Fermi level, their correlation can make the real velocity and plasma frequency far lower.", "The remaining notes are on the crystal's structure and ground state.", "Nearly all the compounds of Cm from which the hull is built are copies of like elements' compounds, so a missing competing phase is likelier than usual.", "r²SCAN leaves the 4f electron of trivalent Ce at the Fermi level, which can make an insulator a metal. A partly filled 4f shell has several states in r²SCAN, and a calculation can end in one that is up to 0.1 eV per atom above the lowest.", "r²SCAN can give a metal moments that are too large, or that the real one lacks, and can choose the wrong order."], "caution": "The crystal's structure or ground state is in some doubt; see the notes after the results.", "values": {"plasma_frequency_eV": 1.62, "rms_fermi_velocity_1e5_m_per_s": 1.69, "resistivity_times_mean_free_path_1e-16_ohm_m2": 41.2, "lowest_plasma_frequency_eV": 1.08, "highest_plasma_frequency_eV": 1.9, "resistivity_times_mean_free_path_along_best_axis_1e-16_ohm_m2": 30.9, "resistivity_times_mean_free_path_along_worst_axis_1e-16_ohm_m2": 72.8}, "structure": {"cell": {"a": 3.575, "b": 5.072, "c": 10.746}, "sites": [["Ce", "4i", 0, 0, 0.3334], ["Cm", "2a", 0, 0, 0], ["N", "2d", 0.5, 0, 0.5], ["N", "4j", 0.5, 0, 0.1681]], "relaxed_in": "r²SCAN", "starting_structure": "a guess, made by putting other elements into another crystal's structure, with its cell estimated from like compounds, by learned potentials and a fit to DFT's volumes"}, "ground_state": {"method": "r²SCAN", "program": "dft", "energy_above_hull_meV_per_atom": 4, "magnetic_order": "antiferromagnetic", "kind_of_order_is_decided_in_this_method": false}, "notes_on_the_results": {"notes": ["The plasma frequency is 1.90 eV along a, 1.76 along c and 1.08 along b, with a root mean square of 1.62. On their own k-mesh, these sums have 0.57 states per eV and atom at the Fermi level.", "The resistivity times λ is 30.9 × 10⁻¹⁶ Ω m² along a, 37.3 along c and 72.8 along b, with a harmonic mean of 41.2.", "The remaining notes are on the crystal's structure and ground state.", "The magnetic order is undecided, since the lowest states are too close to rank with confidence."]}, "run_times": {"this_property": ["r²SCAN single point with band energies, 21 runs (12 atoms, 512 k-points, spin-polarised): from 60 s (bands at 262 k-points) to 2.6 min (bands at 641 k-points) on 16 vCPUs, summing to 39 min.", "BoltzTraP2, band interpolation and Boltzmann transport, 4 runs (12 atoms, 10 bands): from 5 s (125 irreducible k-points) to 18 s (2,018 irreducible k-points) on 4 vCPUs (Intel Xeon), summing to 36 s.", "BoltzTraP2, band interpolation and Boltzmann transport (12 atoms, 10 bands, 5,772 irreducible k-points): 79 s on 32 vCPUs (Intel Xeon).", "Together these used 11 vCPU-hours."]}}